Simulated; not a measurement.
{"material": "P4/nmm BiOF(001) on Ia-3 Lu₂O₃(100)", "family": "junctions of semiconductors and insulators", "design": {"substrate": "Lu2O3", "film": "BiOF", "fit": 1}, "method": "One abrupt interface between two stoichiometric slabs in vacuum, at 0 K, with the film strained to the substrate. Indices are on the axes of each space group's standard setting. Each crystal was relaxed beforehand in r²SCAN+rVV10 in VASP. The learned potential PET-MAD ranked its faces and endings, and with D3 chose the arrangement, and but for magnetic metals and some other magnets set the film's thinning and inner displacements and each slab's far face, which DFT holds as they are. r²SCAN+rVV10 in our DFT code (PAW, 480 eV, dipole correction) relaxed up to 6 Å on each side of the interface, and the same atoms of each slab alone, for up to three pairs of endings. The values are those of the pair with the highest work of separation less the cost of its two cuts, which is the potential's less what the bare slabs gain in DFT. Band edges are those of the unstrained bulk crystals in HSE06, plus any spin–orbit shift, lined up by the atoms' potentials in each slab's middle, and followed to the interface along any field there. The spin–orbit shifts of BiOF are HSE06's own, on that build. They're how far the whole zone's edges move, against the mean potential, when the coupling is turned on. The spin–orbit shifts of Lu₂O₃ are from r²SCAN in VASP.", "check_against_measurements": {"summary": "The valence offsets were compared with published measurements on 103 pairs, whatever face was measured, and the conduction offsets on 40, many of them derived from measured gaps. They were 0.91 and 0.93 eV off (root mean square). Half of the valence offsets were within 0.38 eV, but 19 missed by over 1 eV, and the worst by 3.9 eV. Sorted afterwards, those with a face that is said to be made neutral by a partly filled plane, or with a warning of a field, did no better than predicting no change, and those with a gap of over 6 eV were about 1.2 eV off. The work and the dipole are unchecked. About a fifth of the library was added after this comparison: most of its magnets, ordered alloys and semimetals, every crystal of over 24 atoms, and those with Pr, Nd or a noble gas.", "properties": {"valence offset": {"bar": "missed, with a mean error in a change of 0.92 eV, against a bar of 0.35 and 1.76 for predicting no change", "least_change_taken_as_resolved": "0.95 eV"}, "conduction offset": {"bar": "missed, with a mean error in a change of 0.70 eV, against a bar of 0.35 and 1.42 for predicting no change", "least_change_taken_as_resolved": "0.95 eV"}}}, "known_limit": "Where our DFT code holds a lanthanide's 4f shell in the core, it uses pslibrary's PAW files with an added f projector. That projector was set by agreement with VASP, so a repeat in VASP isn't wholly independent.", "warnings": ["The 4f electrons of Lu are held in the core, as for a trivalent atom, by pslibrary's PAW files with an added f projector that was set by agreement with VASP.", "Only those faces of Lu₂O₃ that have small cells were tried, so it may have one of lower energy.", "Nothing tests how far the two crystals would react in time, or whether this interface could be grown. Other faces, endings or oxygen contents can give very different values."], "caution": "Some of these results are doubtful; see the notes after them.", "substrate": {"formula": "Lu2O3", "space_group": "Ia-3", "lattice_lengths_A": null, "face": "(100)", "cells_in_the_ending": 1, "outer_planes_before_relaxing": "O₂, Lu₂ at 1.2 Å, Lu₂ at 1.6 Å, O₆ at 2.4 Å (the cut goes through a plane of O₈, and leaves it partly filled, with O₂)", "on_the_relaxed_bare_face": "each element's outermost atom lies at a depth of 0.0 Å for O and 1.1 Å for Lu", "hse06_gap_eV": 5.72, "r2scan_rvv10_gap_without_spin_orbit_coupling_eV": 4.64, "spin_orbit_coupling_included": true, "bare_ionisation_energy_eV": 7.8, "bare_electron_affinity_eV": 2.09}, "film": {"formula": "BiOF", "space_group": "P4/nmm", "lattice_lengths_A": [3.729, 3.729, 6.179], "face": "(001)", "cells_in_the_ending": 1, "outer_planes_before_relaxing": "F, Bi at 0.8 Å, O₂ at 2.1 Å", "on_the_relaxed_bare_face": "each element's outermost atom lies at a depth of 0.0 Å for F, 0.8 Å for Bi and 2.1 Å for O", "note": "The lattice lengths are the unstrained crystal's, and the bare levels the strained film's.", "hse06_gap_eV": 4.09, "r2scan_rvv10_gap_without_spin_orbit_coupling_eV": 3.78, "spin_orbit_coupling_included": true, "bare_ionisation_energy_eV": 7.58, "bare_electron_affinity_eV": 3.5}, "fit": null, "values": {"valence_offset_eV": -0.08, "conduction_offset_eV": -1.71, "work_of_separation_J_per_m2": 1.01, "shortest_distance_across_A": 2.14, "interface_dipole_eV": -0.3, "alignment": "between types I and II, as the two valence edges are nearly level"}, "standard_errors": {"work_of_separation_J_per_m2": 0.01, "valence_offset_eV": 0.74, "conduction_offset_eV": 0.74, "interface_dipole_eV": 0.22, "shortest_distance_across_A": 0.01}, "definitions": {"valence_offset_eV": "The film's valence edge less the substrate's.", "conduction_offset_eV": "The film's conduction edge less the substrate's.", "work_of_separation_J_per_m2": "The energy to part the interface into two relaxed slabs, with the film still strained.", "shortest_distance_across_A": "The shortest distance between an atom of the substrate and one of the film.", "interface_dipole_eV": "How far joining raises the film's levels against the substrate's, from where a common vacuum level puts them.", "standard_errors": "Rough allowances for tied endings, a field in a slab, charge in r²SCAN's bands or a semimetal's gap on the k-mesh. They aren't statistical, and leave out the method's own error."}, "search": ["the learned potential PET-MAD, with D3's dispersion, relaxed 32 placings of 2 pairs of endings, and has a work of separation of 1.07 J/m² for this one", "Lu₂O₃ ends, before relaxing and in one cell of its face, in O₂, Lu₂ at 1.2 Å, Lu₂ at 1.6 Å, O₆ at 2.4 Å (the cut goes through a plane of O₈, and leaves it partly filled, with O₂)", "BiOF ends, before relaxing and in one cell of its face, in F, Bi at 0.8 Å, O₂ at 2.1 Å"], "other_endings": ["in the same DFT with Lu₂O₃ ending in O, Lu₂ at 1.2 Å, Lu₂ at 1.6 Å, O₇ at 2.4 Å (the cut goes through a plane of O₈, and leaves it partly filled, with O), which ranks 0.05 J/m² behind: valence offset −1.57 eV, conduction offset −3.20 eV, dipole +0.14 eV and work of separation 1.03 J/m², with a bare ionisation energy of 5.88 eV for Lu₂O₃ and F–Lu nearest across (its joined cell's furthest atom, of F, moved 0.92 Å; less sure, for states deep in a bare slab's gap)", "another pair of endings ties with the first, in this ranking or in the potential's alone, so its values could have come first"], "bonding": "shortest distance across 2.14 Å (F–Lu, the film's atom first); contacts within 1.17 times their covalent radii and 0.7 Å of both atoms' shortest: F–Lu 4.8 per nm² at 2.14–2.34 Å, Bi–O 1.9 per nm² at 2.22–2.32 Å", "structure": {"cell_A": [[10.239, 0.0, 0.0], [0.0, 10.239, 0.0], [0.0, 0.0, 56.0]], "symbols": "O O Lu Lu Lu Lu O O O O O O O O O O Lu Lu Lu Lu Lu Lu Lu Lu O O O O O O O O O O O O Lu Lu Lu Lu Lu Lu Lu Lu O O O O O O O O O O O O Lu Lu Lu Lu Lu Lu Lu Lu O O O O O O O O O O O O Lu Lu Lu Lu Lu Lu Lu Lu O O O O O O O O O O O O Lu Lu Lu Lu Lu Lu Lu Lu O O O O O O O O O O O O Lu Lu Lu Lu Lu Lu Lu Lu O O O O O O O O O O O O Lu Lu Lu Lu Lu Lu Lu Lu O O O O O O O O O O Lu Lu Lu Lu O O F Bi O O Bi F F Bi O O Bi F F Bi O O Bi F F Bi O O Bi F F Bi O O Bi F F Bi O O Bi F F Bi O O Bi F F Bi O O Bi F F Bi O O Bi F F Bi O O Bi F F Bi O O Bi F F Bi O O Bi F F Bi O O Bi F F Bi O O Bi F F Bi O O Bi F F Bi O O Bi F F Bi O O Bi F F Bi O O Bi F F Bi O O Bi F F Bi O O Bi F F Bi O O Bi F F Bi O O Bi F F Bi O O Bi F F Bi O O Bi F", "substrate_atoms": 160, "positions_from_the_learned_potential_A": [[8.83, 6.4, 7.5], [6.52, 3.85, 7.5], [5.66, 2.55, 8.73], [9.7, 7.69, 8.73], [2.56, 0.0, 9.12], [7.68, 5.13, 8.64], [1.32, 8.5, 9.52], [9.05, 3.71, 9.79], [6.3, 6.54, 9.79], [3.8, 1.75, 9.52], [8.67, 9.15, 9.81], [6.69, 1.09, 9.81], [6.23, 3.75, 10.34], [1.27, 1.06, 10.3], [9.13, 6.49, 10.34], [3.85, 9.19, 10.3], [7.54, 7.77, 11.03], [7.82, 2.48, 11.03], [2.59, 2.45, 11.23], [2.53, 7.8, 11.23], [5.23, 0.36, 11.14], [9.99, 4.84, 11.26], [10.13, 9.89, 11.14], [5.37, 5.4, 11.26], [9.19, 1.2, 12.22], [3.98, 3.89, 12.18], [6.17, 9.04, 12.22], [1.14, 6.35, 12.18], [3.57, 1.12, 12.5], [1.54, 9.12, 12.5], [6.74, 6.27, 12.58], [8.62, 3.98, 12.59], [3.92, 6.67, 12.47], [6.39, 1.57, 12.65], [8.97, 8.68, 12.65], [1.2, 3.57, 12.47], [2.56, 5.12, 13.36], [7.68, 0.0, 13.43], [9.9, 2.55, 13.75], [0.3, 7.68, 13.74], [5.46, 7.69, 13.75], [4.81, 2.56, 13.74], [7.68, 5.12, 14.14], [2.56, 0.0, 14.1], [6.35, 3.56, 14.89], [3.89, 8.68, 14.89], [1.23, 1.56, 14.89], [9.01, 6.68, 14.89], [6.68, 9.13, 15.01], [8.68, 1.11, 15.01], [3.56, 4.01, 15.01], [1.56, 6.23, 15.01], [1.11, 9.01, 15.34], [6.23, 6.35, 15.34], [4.01, 1.23, 15.34], [9.13, 3.89, 15.34], [2.56, 2.56, 16.34], [2.56, 7.68, 16.34], [7.68, 7.68, 16.34], [7.68, 2.56, 16.34], [0.0, 5.46, 16.34], [5.12, 9.9, 16.34], [5.12, 4.78, 16.34], [0.0, 0.34, 16.34], [4.01, 6.35, 17.33], [9.13, 9.01, 17.33], [1.11, 3.89, 17.33], [6.23, 1.23, 17.33], [8.68, 6.23, 17.67], [6.68, 4.01, 17.67], [1.56, 1.11, 17.67], [3.56, 9.13, 17.67], [9.01, 1.56, 17.79], [1.23, 6.68, 17.79], [3.89, 3.56, 17.79], [6.35, 8.68, 17.79], [7.68, 0.0, 18.56], [2.56, 5.12, 18.56], [4.78, 7.68, 18.9], [5.46, 2.56, 18.9], [0.34, 2.56, 18.9], [9.9, 7.68, 18.9], [2.56, 0.0, 19.24], [7.68, 5.12, 19.24], [1.23, 8.68, 20.01], [9.01, 3.56, 20.01], [6.35, 6.68, 20.01], [3.89, 1.56, 20.01], [1.56, 4.01, 20.13], [3.56, 6.23, 20.13], [8.68, 9.13, 20.13], [6.68, 1.11, 20.13], [6.23, 3.89, 20.46], [1.11, 1.23, 20.46], [9.13, 6.35, 20.46], [4.01, 9.01, 20.46], [7.68, 7.68, 21.46], [7.68, 2.56, 21.46], [2.56, 2.56, 21.46], [2.56, 7.68, 21.46], [5.12, 0.34, 21.46], [0.0, 4.78, 21.46], [0.0, 9.9, 21.46], [5.12, 5.46, 21.46], [9.13, 1.23, 22.45], [4.01, 3.89, 22.45], [6.23, 9.01, 22.45], [1.11, 6.35, 22.45], [3.56, 1.11, 22.79], [1.56, 9.13, 22.79], [6.68, 6.23, 22.79], [8.68, 4.01, 22.79], [3.89, 6.68, 22.91], [6.35, 1.56, 22.91], [9.01, 8.68, 22.91], [1.23, 3.56, 22.91], [2.56, 5.12, 23.65], [7.68, 0.0, 23.68], [9.94, 2.56, 24.06], [0.33, 7.69, 24.05], [5.43, 7.69, 24.03], [4.78, 2.56, 24.04], [7.68, 5.13, 24.43], [2.55, 0.0, 24.37], [6.32, 3.59, 25.3], [3.86, 8.66, 25.11], [1.26, 1.56, 25.18], [9.03, 6.67, 25.33], [6.67, 9.14, 25.26], [8.7, 1.09, 25.28], [3.5, 3.99, 25.22], [1.61, 6.24, 25.21], [1.05, 9.03, 25.58], [6.24, 6.37, 25.62], [4.05, 1.21, 25.55], [9.11, 3.89, 25.63], [2.68, 2.45, 26.77], [2.47, 7.75, 26.72], [7.63, 7.83, 26.57], [7.67, 2.41, 26.54], [0.23, 5.42, 26.56], [5.05, 9.91, 26.64], [4.88, 4.87, 26.53], [0.07, 0.32, 26.7], [3.99, 6.44, 27.64], [8.95, 9.16, 27.57], [1.18, 3.81, 27.54], [6.35, 1.1, 27.53], [1.51, 1.15, 28.05], [3.52, 9.18, 27.87], [8.92, 1.74, 28.18], [1.22, 6.57, 28.01], [3.96, 3.68, 27.97], [6.3, 8.58, 28.14], [7.63, 10.23, 28.78], [2.59, 5.08, 28.97], [4.51, 7.89, 29.19], [0.39, 2.54, 29.1], [0.99, 4.26, 30.24], [3.63, 6.32, 30.44], [0.08, 4.69, 48.5], [2.63, 4.69, 47.7], [1.35, 5.97, 46.36], [1.35, 3.41, 46.36], [0.07, 4.69, 45.03], [2.63, 4.68, 44.16], [0.08, 4.69, 42.16], [2.64, 4.69, 41.31], [1.36, 5.97, 39.97], [1.36, 3.41, 39.97], [0.08, 4.69, 38.63], [2.64, 4.69, 37.77], [0.17, 4.65, 35.78], [2.61, 4.69, 34.75], [1.28, 5.93, 33.53], [1.36, 3.35, 33.32], [10.22, 4.74, 32.09], [3.46, 3.74, 30.75], [5.2, 4.69, 48.5], [7.75, 4.69, 47.7], [6.47, 5.97, 46.36], [6.47, 3.41, 46.36], [5.19, 4.69, 45.03], [7.75, 4.68, 44.16], [5.2, 4.69, 42.16], [7.76, 4.69, 41.31], [6.48, 5.97, 39.97], [6.48, 3.41, 39.97], [5.2, 4.69, 38.63], [7.76, 4.69, 37.77], [5.08, 4.75, 35.69], [7.68, 4.71, 34.95], [6.4, 6.01, 33.53], [6.45, 3.47, 33.57], [5.18, 4.66, 32.01], [7.72, 4.71, 31.35], [7.76, 2.13, 48.5], [0.07, 2.13, 47.7], [9.03, 3.41, 46.36], [9.03, 0.85, 46.36], [7.75, 2.13, 45.03], [0.07, 2.12, 44.16], [7.76, 2.13, 42.16], [0.08, 2.13, 41.31], [9.04, 3.41, 39.97], [9.04, 0.85, 39.97], [7.76, 2.13, 38.63], [0.08, 2.13, 37.77], [7.86, 2.03, 35.84], [0.11, 2.14, 34.92], [8.99, 3.39, 33.74], [9.11, 0.83, 33.57], [7.76, 2.22, 32.33], [0.1, 1.72, 31.11], [0.08, 9.81, 48.5], [2.63, 9.81, 47.7], [1.35, 0.85, 46.36], [1.35, 8.53, 46.36], [0.07, 9.81, 45.03], [2.63, 9.8, 44.16], [0.08, 9.81, 42.16], [2.64, 9.81, 41.31], [1.36, 0.85, 39.97], [1.36, 8.53, 39.97], [0.08, 9.81, 38.63], [2.64, 9.81, 37.77], [0.1, 9.96, 35.85], [2.68, 9.81, 34.93], [1.43, 0.8, 33.58], [1.33, 8.54, 33.79], [0.1, 9.73, 32.41], [3.46, 9.2, 30.74], [2.64, 2.13, 48.5], [5.19, 2.13, 47.7], [3.91, 3.41, 46.36], [3.91, 0.85, 46.36], [2.63, 2.13, 45.03], [5.19, 2.12, 44.16], [2.64, 2.13, 42.16], [5.2, 2.13, 41.31], [3.92, 3.41, 39.97], [3.92, 0.85, 39.97], [2.64, 2.13, 38.63], [5.2, 2.13, 37.77], [2.71, 2.08, 35.71], [5.18, 2.18, 34.88], [3.93, 3.38, 33.39], [3.98, 0.84, 33.58], [2.68, 2.08, 32.16], [5.51, 2.14, 31.41], [5.2, 9.81, 48.5], [7.75, 9.81, 47.7], [6.47, 0.85, 46.36], [6.47, 8.53, 46.36], [5.19, 9.81, 45.03], [7.75, 9.8, 44.16], [5.2, 9.81, 42.16], [7.76, 9.81, 41.31], [6.48, 0.85, 39.97], [6.48, 8.53, 39.97], [5.2, 9.81, 38.63], [7.76, 9.81, 37.77], [5.32, 9.86, 35.77], [7.76, 9.82, 35.03], [6.58, 0.91, 33.66], [6.51, 8.58, 33.6], [5.31, 9.87, 32.27], [7.83, 10.06, 30.93], [7.76, 7.25, 48.5], [0.07, 7.25, 47.7], [9.03, 8.53, 46.36], [9.03, 5.97, 46.36], [7.75, 7.25, 45.03], [0.07, 7.24, 44.16], [7.76, 7.25, 42.16], [0.08, 7.25, 41.31], [9.04, 8.53, 39.97], [9.04, 5.97, 39.97], [7.76, 7.25, 38.63], [0.08, 7.25, 37.77], [7.56, 7.35, 35.83], [0.11, 7.17, 34.99], [9.04, 8.52, 33.67], [8.93, 6.0, 33.78], [7.81, 7.21, 32.34], [10.22, 7.07, 31.45], [2.64, 7.25, 48.5], [5.19, 7.25, 47.7], [3.91, 8.53, 46.36], [3.91, 5.97, 46.36], [2.63, 7.25, 45.03], [5.19, 7.24, 44.16], [2.64, 7.25, 42.16], [5.2, 7.25, 41.31], [3.92, 8.53, 39.97], [3.92, 5.97, 39.97], [2.64, 7.25, 38.63], [5.2, 7.25, 37.77], [2.63, 7.07, 35.73], [5.16, 7.24, 34.82], [3.93, 8.54, 33.43], [3.85, 5.95, 33.34], [2.57, 7.28, 32.09], [5.86, 7.81, 30.94]], "relaxed_positions_A": [[8.83, 6.4, 7.5], [6.52, 3.85, 7.5], [5.66, 2.55, 8.73], [9.7, 7.69, 8.73], [2.56, 0.0, 9.12], [7.68, 5.13, 8.64], [1.32, 8.5, 9.52], [9.05, 3.71, 9.79], [6.3, 6.54, 9.79], [3.8, 1.75, 9.52], [8.67, 9.15, 9.81], [6.69, 1.09, 9.81], [6.23, 3.75, 10.34], [1.27, 1.06, 10.3], [9.13, 6.49, 10.34], [3.85, 9.19, 10.3], [7.54, 7.77, 11.03], [7.82, 2.48, 11.03], [2.59, 2.45, 11.23], [2.53, 7.8, 11.23], [5.23, 0.36, 11.14], [9.99, 4.84, 11.26], [10.13, 9.89, 11.14], [5.37, 5.4, 11.26], [9.19, 1.2, 12.22], [3.98, 3.89, 12.18], [6.17, 9.04, 12.22], [1.14, 6.35, 12.18], [3.57, 1.12, 12.5], [1.54, 9.12, 12.5], [6.74, 6.27, 12.58], [8.62, 3.98, 12.59], [3.92, 6.67, 12.47], [6.39, 1.57, 12.65], [8.97, 8.68, 12.65], [1.2, 3.57, 12.47], [2.56, 5.12, 13.36], [7.68, 0.0, 13.43], [9.9, 2.55, 13.75], [0.3, 7.68, 13.74], [5.46, 7.69, 13.75], [4.81, 2.56, 13.74], [7.68, 5.12, 14.14], [2.56, 0.0, 14.1], [6.35, 3.56, 14.89], [3.89, 8.68, 14.89], [1.23, 1.56, 14.89], [9.01, 6.68, 14.89], [6.68, 9.13, 15.01], [8.68, 1.11, 15.01], [3.56, 4.01, 15.01], [1.56, 6.23, 15.01], [1.11, 9.01, 15.34], [6.23, 6.35, 15.34], [4.01, 1.23, 15.34], [9.13, 3.89, 15.34], [2.56, 2.56, 16.34], [2.56, 7.68, 16.34], [7.68, 7.68, 16.34], [7.68, 2.56, 16.34], [0.0, 5.46, 16.34], [5.12, 9.9, 16.34], [5.12, 4.78, 16.34], [0.0, 0.34, 16.34], [4.01, 6.35, 17.33], [9.13, 9.01, 17.33], [1.11, 3.89, 17.33], [6.23, 1.23, 17.33], [8.68, 6.23, 17.67], [6.68, 4.01, 17.67], [1.56, 1.11, 17.67], [3.56, 9.13, 17.67], [9.01, 1.56, 17.79], [1.23, 6.68, 17.79], [3.89, 3.56, 17.79], [6.35, 8.68, 17.79], [7.68, 0.0, 18.56], [2.56, 5.12, 18.56], [4.78, 7.68, 18.9], [5.46, 2.56, 18.9], [0.34, 2.56, 18.9], [9.9, 7.68, 18.9], [2.56, 0.0, 19.24], [7.68, 5.12, 19.24], [1.23, 8.68, 20.01], [9.01, 3.56, 20.01], [6.35, 6.68, 20.01], [3.89, 1.56, 20.01], [1.56, 4.01, 20.13], [3.56, 6.23, 20.13], [8.68, 9.13, 20.13], [6.68, 1.11, 20.13], [6.23, 3.89, 20.46], [1.11, 1.23, 20.46], [9.13, 6.35, 20.46], [4.01, 9.01, 20.46], [7.68, 7.68, 21.46], [7.68, 2.56, 21.46], [2.56, 2.56, 21.46], [2.56, 7.68, 21.46], [5.12, 0.34, 21.46], [0.0, 4.78, 21.46], [0.0, 9.9, 21.46], [5.12, 5.46, 21.46], [9.13, 1.23, 22.45], [4.01, 3.89, 22.45], [6.23, 9.01, 22.45], [1.11, 6.35, 22.45], [3.56, 1.11, 22.79], [1.56, 9.13, 22.79], [6.68, 6.23, 22.79], [8.68, 4.01, 22.79], [3.89, 6.68, 22.91], [6.35, 1.56, 22.91], [9.01, 8.68, 22.91], [1.23, 3.56, 22.91], [2.56, 5.12, 23.62], [7.68, -0.0, 23.65], [9.93, 2.56, 24.03], [0.34, 7.69, 24.04], [5.44, 7.68, 24.01], [4.77, 2.55, 24.02], [7.69, 5.12, 24.43], [2.56, -0.02, 24.36], [6.31, 3.6, 25.27], [3.87, 8.65, 25.09], [1.24, 1.54, 25.13], [9.04, 6.66, 25.32], [6.68, 9.12, 25.22], [8.69, 1.1, 25.23], [3.48, 3.97, 25.16], [1.61, 6.24, 25.18], [1.08, 9.01, 25.56], [6.25, 6.37, 25.59], [4.03, 1.2, 25.53], [9.11, 3.88, 25.61], [2.65, 2.45, 26.67], [2.49, 7.72, 26.69], [7.62, 7.84, 26.53], [7.68, 2.39, 26.49], [0.26, 5.41, 26.53], [5.05, 9.89, 26.6], [4.86, 4.85, 26.45], [0.05, 0.31, 26.62], [4.0, 6.4, 27.61], [8.93, 9.17, 27.49], [1.18, 3.81, 27.54], [6.38, 1.07, 27.45], [1.48, 1.14, 27.95], [3.56, 9.12, 27.82], [8.93, 1.71, 28.1], [1.26, 6.51, 27.96], [3.95, 3.64, 27.82], [6.32, 8.57, 28.1], [7.64, 10.23, 28.71], [2.66, 5.0, 28.91], [4.54, 7.84, 29.13], [0.41, 2.49, 29.02], [1.35, 3.93, 30.37], [3.61, 6.28, 30.39], [0.09, 4.8, 48.34], [2.64, 4.8, 47.54], [1.36, 6.08, 46.2], [1.36, 3.52, 46.2], [0.08, 4.8, 44.87], [2.65, 4.79, 44.0], [0.09, 4.8, 42.0], [2.66, 4.8, 41.14], [1.37, 6.08, 39.8], [1.37, 3.52, 39.8], [0.09, 4.8, 38.46], [2.65, 4.8, 37.6], [0.24, 4.71, 35.62], [2.65, 4.8, 34.66], [1.32, 6.02, 33.39], [1.35, 3.45, 33.25], [10.25, 4.82, 32.04], [3.86, 3.68, 30.42], [5.21, 4.8, 48.34], [7.76, 4.8, 47.54], [6.48, 6.08, 46.2], [6.48, 3.52, 46.2], [5.2, 4.8, 44.87], [7.77, 4.79, 44.0], [5.21, 4.8, 42.0], [7.78, 4.8, 41.14], [6.49, 6.08, 39.8], [6.49, 3.52, 39.8], [5.21, 4.8, 38.46], [7.77, 4.8, 37.6], [5.1, 4.85, 35.54], [7.7, 4.78, 34.79], [6.46, 6.11, 33.44], [6.46, 3.56, 33.39], [5.18, 4.9, 31.87], [7.76, 4.81, 31.18], [7.77, 2.24, 48.34], [0.08, 2.24, 47.54], [9.04, 3.52, 46.2], [9.04, 0.96, 46.2], [7.76, 2.24, 44.87], [0.09, 2.23, 44.0], [7.77, 2.24, 42.0], [0.1, 2.24, 41.14], [9.05, 3.52, 39.8], [9.05, 0.96, 39.8], [7.77, 2.24, 38.46], [0.09, 2.24, 37.6], [7.79, 2.18, 35.66], [0.13, 2.22, 34.75], [9.02, 3.49, 33.53], [9.09, 0.91, 33.42], [7.74, 2.3, 32.15], [-0.07, 1.72, 30.96], [0.09, 9.92, 48.34], [2.64, 9.92, 47.54], [1.36, 0.96, 46.2], [1.36, 8.64, 46.2], [0.08, 9.92, 44.87], [2.65, 9.91, 44.0], [0.09, 9.92, 42.0], [2.66, 9.92, 41.14], [1.37, 0.96, 39.8], [1.37, 8.64, 39.8], [0.09, 9.92, 38.46], [2.65, 9.92, 37.6], [0.06, 9.99, 35.71], [2.7, 9.97, 34.75], [1.42, 0.91, 33.39], [1.34, 8.64, 33.67], [0.1, 9.82, 32.27], [3.52, 9.18, 30.56], [2.65, 2.24, 48.34], [5.2, 2.24, 47.54], [3.92, 3.52, 46.2], [3.92, 0.96, 46.2], [2.64, 2.24, 44.87], [5.21, 2.23, 44.0], [2.65, 2.24, 42.0], [5.22, 2.24, 41.14], [3.93, 3.52, 39.8], [3.93, 0.96, 39.8], [2.65, 2.24, 38.46], [5.21, 2.24, 37.6], [2.67, 2.25, 35.54], [5.18, 2.29, 34.68], [3.91, 3.56, 33.15], [3.97, 0.99, 33.37], [2.63, 2.34, 31.88], [5.62, 2.0, 31.19], [5.21, 9.92, 48.34], [7.76, 9.92, 47.54], [6.48, 0.96, 46.2], [6.48, 8.64, 46.2], [5.2, 9.92, 44.87], [7.77, 9.91, 44.0], [5.21, 9.92, 42.0], [7.78, 9.92, 41.14], [6.49, 0.96, 39.8], [6.49, 8.64, 39.8], [5.21, 9.92, 38.46], [7.77, 9.92, 37.6], [5.29, 10.0, 35.61], [7.77, 9.94, 34.88], [6.57, 1.01, 33.5], [6.53, 8.68, 33.46], [5.29, 9.98, 32.13], [7.84, 10.02, 30.83], [7.77, 7.36, 48.34], [0.08, 7.36, 47.54], [9.04, 8.64, 46.2], [9.04, 6.08, 46.2], [7.76, 7.36, 44.87], [0.09, 7.35, 44.0], [7.77, 7.36, 42.0], [0.1, 7.36, 41.14], [9.05, 8.64, 39.8], [9.05, 6.08, 39.8], [7.77, 7.36, 38.46], [0.09, 7.36, 37.6], [7.64, 7.42, 35.7], [0.12, 7.29, 34.87], [9.06, 8.61, 33.55], [8.99, 6.07, 33.6], [7.84, 7.32, 32.21], [10.23, 7.21, 31.31], [2.65, 7.36, 48.34], [5.2, 7.36, 47.54], [3.92, 8.64, 46.2], [3.92, 6.08, 46.2], [2.64, 7.36, 44.87], [5.21, 7.35, 44.0], [2.65, 7.36, 42.0], [5.22, 7.36, 41.14], [3.93, 8.64, 39.8], [3.93, 6.08, 39.8], [2.65, 7.36, 38.46], [5.21, 7.36, 37.6], [2.63, 7.14, 35.6], [5.19, 7.37, 34.71], [3.93, 8.68, 33.35], [3.9, 6.12, 33.26], [2.57, 7.39, 32.01], [5.8, 7.68, 30.89]], "largest_force_eV_per_A": 0.13}, "notes_on_the_results": {"warnings": ["Alone, the slab of Lu₂O₃ has states deep in its gap, as a face that isn't fully reconstructed does. Its bare levels, the dipole and the work may therefore be far from a real surface's, and so may the line-up where the crystals hardly bond.", "In the slab of BiOF, the elements' potentials have shifted from the bulk's by amounts that differ by 0.31 eV, and their mean places its edges.", "The joined cell has rearranged, moving an atom of F in BiOF by 1.8 Å, and another search could end elsewhere.", "The crystals have begun to react or mix, and the values include that. These atoms have lost at least half of their shortest bonds to their own crystal, and are bonded to the other: 2 F of BiOF (from Bi to Lu).", "Relaxation hadn't settled in the joined cell (0.13 eV/Å).", "The comparison with measurements had no search of the whole zone, and took every spin–orbit shift from r²SCAN, so it doesn't test how the edges of BiOF are found here."], "why_null": "Values of lattice_lengths_A and fit that aren't known to be sound are left out."}, "run_times": ["structure search with the learned potential PET-MAD and D3 (304 atoms): 1,214 s on 16 vCPUs (AMD EPYC).", "r²SCAN+rVV10 potentials and edges of a bulk crystal in our DFT code (40 atoms): 13 s on 16 vCPUs (AMD EPYC).", "HSE06 band edges of a bulk crystal in our DFT code (40 atoms): 102 s on 60 vCPUs (AMD EPYC).", "r²SCAN+rVV10 potentials and edges of a bulk crystal in our DFT code (6 atoms): 4 s on 16 vCPUs (AMD EPYC).", "HSE06 band edges of a bulk crystal in our DFT code (6 atoms): 6 s on 16 vCPUs (AMD EPYC).", "r²SCAN+rVV10 relaxation of a slab in our DFT code, 8 runs (160 to 304 atoms): 1,217 to 9,263 s each on 16 vCPUs (AMD EPYC, Intel Xeon).", "r²SCAN+rVV10 single point of a slab in our DFT code, 4 runs (160 to 304 atoms): 237 to 3,198 s each on 16 vCPUs (AMD EPYC, Intel Xeon).", "r²SCAN+rVV10 relaxation of a slab in our DFT code (144 atoms): 1,034 s on 16 vCPUs (Intel Xeon).", "r²SCAN+rVV10 single point of a slab in our DFT code (144 atoms): 49 s on 16 vCPUs (AMD EPYC).", "HSE06 band edges of Lu₂O₃, at listed points and over the zone, in our DFT code (40 atoms): 25 s on 16 vCPUs (AMD EPYC).", "HSE06 band edges of BiOF, at listed points and over the zone, in our DFT code (6 atoms): 12 s on 16 vCPUs (AMD EPYC).", "HSE06 band edges of BiOF over the zone, without and with spin–orbit coupling, each started from r²SCAN, in our DFT code (6 atoms): 38 s on 16 vCPUs (Intel Xeon)."]}